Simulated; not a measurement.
{"formula": "Sc6BS5", "space_group": "C2/m", "property": "Bader charges", "method": {"name": "r²SCAN, with Bader's analysis of the density", "program": "our DFT code", "known_error": "In our tests on over 100 crystals, our DFT code's and VASP's mean charges of an element differed by 0.01 e in the median, and by about 0.3 e at most, in perchlorates, where our DFT code's match a calculation with all the electrons."}, "notes": ["A Bader charge is not an oxidation state: in a salt it's usually smaller, and in an alloy it also counts how the atoms share the space.", "Our own script averages the atoms' charges, and gives any maximum of the density on a bond between two like atoms of a non-metal or metalloid to those atoms.", "Electrons between the atoms, as in an electride, count as an atom's unless the density has a maximum there."], "structure": {"cell": {"a": 6.346, "b": 10.977, "c": 6.351, "beta": 109.42}, "sites": [["Sc", "4i", 0.2287, 0, 0.7671], ["Sc", "8j", 0.2307, 0.1537, 0.2321], ["B", "2a", 0, 0, 0], ["S", "2d", 0, 0.5, 0.5], ["S", "4g", 0, 0.334, 0], ["S", "4h", 0, 0.1717, 0.5]], "relaxed_in": "r²SCAN", "starting_structure": "a guess, made by putting other elements into another crystal's structure, and relaxing or resizing it with learned potentials"}, "values": {"mean_charges_e": {"Sc": 1.66, "B": -2.33, "S": -1.52}, "mean_basin_volumes_Å3": {"Sc": 10.6, "B": 21.4, "S": 24.7}}, "ground_state": {"method": "r²SCAN", "program": "our DFT code", "energy_above_hull_meV_per_atom": 0, "magnetic_order": "none"}, "run_times": {"this_property": ["Our DFT code, r²SCAN single point with Bader charges (12 atoms, 8×8×8 k-mesh): 16 s on 16 vCPUs (AMD EPYC)."]}}